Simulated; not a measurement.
{"formula": "LuRu3O9", "space_group": "P2_1/m", "property": "magnetic ordering temperature, exchange couplings and magnons", "method": {"name": "r²SCAN linear response, with a classical Monte Carlo", "program": "The DFT code and UppASD 6.0.2"}, "notes": ["These values belong to the calculated collinear order, which may well not be the real one, and another order would have others.", "The spins are turned slightly, with all the electrons free to relax, and the energy is mapped on E = −Σ J e·e over pairs of unit vectors, so a positive J favours parallel spins.", "The model leaves out anisotropy, which can hold a collinear order against a small gain.", "The Curie–Weiss temperature is much rougher than an ordering temperature, and can have the wrong sign where couplings compete.", "A coupling's neighbours are the number of such pairs that an atom of its first site has, on average.", "An element's sites are numbered as they come in the structure.", "The remaining notes are on the crystal's structure and ground state.", "r²SCAN can choose the wrong magnetic order, or give one to a crystal that really has none."], "caution": "The crystal's structure or ground state is in some doubt; see the notes after the results.", "structure": {"cell": {"a": 5.101, "b": 7.23, "c": 7.981, "beta": 94.18}, "sites": [["Lu", "2e", 0.0343, 0.25, 0.4319], ["Ru", "2a", 0, 0, 0], ["Ru", "4f", 0.4633, 0.0045, 0.6939], ["O", "2e", 0.11, 0.25, 0.9848], ["O", "2e", 0.3237, 0.25, 0.6601], ["O", "2e", 0.4065, 0.25, 0.305], ["O", "4f", 0.1467, 0.5676, 0.7864], ["O", "4f", 0.2552, 0.5437, 0.4694], ["O", "4f", 0.3222, 0.5603, 0.1203]], "relaxed_in": "r²SCAN", "starting_structure": "a guess, made by putting other elements into another crystal's structure, and relaxing or resizing it with learned potentials"}, "values": {"neel_temperature_K": 240, "mean_field_temperature_K": 582, "curie_weiss_temperature_K": -556, "model_keeps_the_order": false, "magnon_bandwidth_meV": null, "mean_spins_with_what_they_induce_μB": {"Ru1": 1.78, "Ru2": 2.42}, "chief_couplings": [{"pair": "Ru2–Ru2", "distance_Å": 3.15, "neighbours": 1, "spins": "opposed", "J_meV": -10.8}, {"pair": "Ru2–Ru2", "distance_Å": 3.55, "neighbours": 1, "spins": "opposed", "J_meV": -29.8}, {"pair": "Ru2–Ru2", "distance_Å": 3.68, "neighbours": 1, "spins": "opposed", "J_meV": -7.1}, {"pair": "Ru2–Ru2", "distance_Å": 7.07, "neighbours": 1, "spins": "parallel", "J_meV": 24.4}, {"pair": "Ru1–Ru2", "distance_Å": 3.53, "neighbours": 2, "spins": "opposed", "J_meV": -57.8}, {"pair": "Ru1–Ru2", "distance_Å": 3.53, "neighbours": 2, "spins": "opposed", "J_meV": -17.8}, {"pair": "Ru1–Ru2", "distance_Å": 5.03, "neighbours": 2, "spins": "parallel", "J_meV": -10.8}, {"pair": "Ru1–Ru2", "distance_Å": 5.03, "neighbours": 2, "spins": "parallel", "J_meV": -0.7}, {"pair": "Ru1–Ru1", "distance_Å": 3.61, "neighbours": 2, "spins": "opposed", "J_meV": -28.0}, {"pair": "Ru1–Ru1", "distance_Å": 7.23, "neighbours": 2, "spins": "parallel", "J_meV": 11.0}]}, "ground_state": {"method": "r²SCAN", "program": "dft", "energy_above_hull_meV_per_atom": 0, "magnetic_order": "antiferromagnetic"}, "notes_on_the_results": {"notes": ["In this calculation it is an insulator, with a gap of 0.44 eV. That is judged on a k-mesh, between whose points so narrow a gap may close. The moments on O4 (0.11 μB) and O6 (0.22 μB) count as induced, and not as spins. Induced moments are by Hirshfeld's partitioning.", "All of one atom's couplings add up to: Ru1 +189, Ru2 +120 meV. In such a sum each counts as positive where it favours this order. The model fades them out between 7 and 14 Å, and each sum is of the faded ones, though the chief couplings are given whole. In the model, parallel spins lie 151 meV per spin above this order, with the structure held.", "Cooled in UppASD, the model ends in a spiral or canted state, 0.27 meV per spin below this order. That gain is 0.4% of the cooled state's energy. In that state the Ru1–Ru2 pairs at 3.53 Å that are opposed in this order have a mean cosine of −0.87, and the Ru2–Ru2 pairs at 7.04 Å that are parallel in this order have a mean cosine of +0.09.", "In a classical Monte Carlo (UppASD) the cooled state orders at 240 K, against 582 K in mean field. That state isn't the collinear order that was calculated, but is nearly level with it and has no net moment either, so its temperatures are taken for the crystal's.", "The response is on a k-mesh of 70 points, with a smearing of 0.05 eV.", "Moments on 4d and 5d elements, here Ru, often shrink when they're turned far, which this model leaves out.", "With the same couplings, quantum spins that all had one S would have mean-field and Curie–Weiss temperatures (S + 1)/S times as large as these classical ones. But the model's moments differ in size, and if the real spins do too, no such factor holds.", "The remaining notes are on the crystal's structure and ground state.", "Without a U, the gap in r²SCAN of a compound with moments on an open d shell can be several times too narrow.", "The ground state leaves out spin–orbit coupling, which is strong on Ru, and can change or remove the moments, and with them the order and any gap."]}, "run_times": {"this_property": ["r²SCAN single point (52 atoms, 30 k-points, spin-polarised, light settings): 18 s on 16 vCPUs (AMD EPYC).", "r²SCAN single point with exchange couplings (52 atoms, 70 k-points, spin-polarised): 20 min on 16 vCPUs (Intel Xeon).", "UppASD, classical Heisenberg Monte Carlo temperature scan with the model's ground state (12 spins and 1,404 couplings per cell, supercells of some thousands of spins): 9.1 min on 2 vCPUs (AMD EPYC).", "Together these used 5.8 vCPU-hours."]}}